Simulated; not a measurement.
{"property": "local vibrational modes of a defect", "host": "litharge-type SnO", "formula": "SnO", "defect": "K on a site of Sn paired with an interstitial H", "symbol": "K_Sn–H_i", "charge": "0", "space_group_of_the_host": "P4/nmm", "series": ["Local modes of an interstitial H paired with another defect, in litharge-type SnO", "Local modes of K_Sn–H_i in litharge-type SnO, by charge", "Local modes of K_Sn–H_i(0) across hosts"], "method": "Every value is calculated by DFT, and not measured, in the plane-wave PAW program VASP 6.6.1, and is in the meta-GGA r²SCAN unless it's under another method's name. The cell has 72 sites, on the lattice of r²SCAN in our DFT code, with one mean-value k-point, a cutoff of 500 eV and the PAW files H_GW, K_sv_GW, O_GW_new and Sn_d. Each run began with a rough one in PBEsol. The form and spin that it starts from were the lowest at this charge in HSE06, in a search of many sites, shapes and spins in our DFT code, on an earlier build, in which this charge is stable for some Fermi levels. That leaves out states whose carrier spreads into the host's bands. Such a search misses a lower form in about 4% of cases. r²SCAN relaxed that start, and moved the light atom (H#1) by ±0.02 Å along three axes. The other force constants began as the perfect supercell's in r²SCAN, with guessed springs for new bonds. Those that a local mode needs were then calculated, by further moves along it, until at least 95% of it lay along calculated moves. That analysis is by our own code. To compare methods, the screened hybrid HSE06 and the GGAs PBEsol and RPBE were each set to relax the defect in that cell, and to move it there along the highest of those modes, up to three (only the highest of a degenerate set), allowing for a small change in their shape. All keep that one lattice. Each method's own would change its values. A stretch's anharmonic levels solve Schrödinger's equation on r²SCAN's curve along that mode alone. That leaves out its coupling to bends, rotation and the neighbours' own motion, which matters most for H between two atoms or in a strong hydrogen bond. There is no dispersion term, spin–orbit coupling, temperature or zero-point expansion of the lattice.", "lab_check": "For modes of H, r²SCAN passed a check against 43 measured lines, mostly stretches, in Si, Ge, III–V and II–VI compounds and oxides. Taking the anharmonic fundamental where one is given, it was 3.3% off on average and 12% at worst, and its changes between defects in one host were 15% off, with the right sign in all 61 that were over 3%. Ten of those stretches have only a harmonic value, which was 5% too high on average. With the same anharmonic shifts, HSE06 was about 4% off (mostly too high), PBEsol 6% (mostly too low) and RPBE 3%. Over both H and heavier atoms, 45 isotope shifts were 4.6% off. Most of the measured lines were read in abstracts, reviews and tables, and no mode in a gap of the host's bands was among them.", "known_error": "In 95 defects in oxides, nitrides and other crystals with wide gaps, a cell of about twice this size changed local modes by 0.5% on average and 2.6% at most, but for one that relaxed otherwise. A 2×2×2 k-mesh changed those of about 120 defects by 0.2% on average and 3% at most. Harder PAW files at 950 eV changed 115 defects' modes by 0.5% on average and 7% at most. Moving every atom changed three defects' by at most 0.2%. A mode near a band's edge can count as local in one cell and not in another, and one can be missed if it's weakly localised, above all in a gap, or if it lies mostly on a displaced neighbour. Under 1,000 cm⁻¹ HSE06's values, which come from its forces, are now and then rough. ", "definitions": "A local mode here lies outside the perfect crystal's phonon bands (over 1% above their top, or in a gap and 2.5% clear of them), and has at least 30% of its kinetic energy on the light atoms and their neighbours. The defect's other atoms may have modes of their own, which are given apart, and only where they were calculated and lie over 2% above the bands. The point group is that of the atoms within about 3 Å of the defect, to 0.05 Å. Modes that it makes degenerate are given as one, at their mean, since the cell's shape and its k-points can split them, and can lower the point group too. Wavenumbers are harmonic unless they're called anharmonic, and are for each element's commonest isotope. Whether a mode shows in infrared absorption or Raman scattering isn't calculated. A light atom's force constants and own wavenumbers are with every other atom held, along its three principal axes, and aren't lines of a spectrum. Its quartiles are those of the wavenumbers among which its kinetic energy along that axis is shared once all atoms move. Inside the host's bands these are rough, since they rest mostly on the perfect crystal's force constants, and are no sharp lines. A small v is a vacancy.", "notes": ["The perfect host's force constants were calculated with the PAW file Sn_d_GW in place of Sn_d.", "In the search r²SCAN preferred a somewhat different structure, so in r²SCAN this one may be metastable."], "structure_in_r²SCAN": {"shape": "One H lies between the sites, with 1 O at 0.98 Å. One K lies on a 4-fold site of Sn, with 4 O at 2.58 to 2.80 Å. Those two atoms are 3.77 Å apart.", "point_group": "C1, but within 0.15 Å of Cs", "atoms_Å": {"H#1": "0.000 0.000 0.000", "O#2": "-0.007 0.633 0.750", "K#3": "0.023 2.666 2.670"}, "largest_force_left_eV/Å": 0.005}, "electrons_in_r²SCAN": {"net_spin_μB": 0, "least_gap_within_one_spin_at_the_k_point_eV": 0.97, "energies_of_other_net_spins_above_it_unrelaxed_eV": {"2 μB": 0.92}}, "top_of_the_host's_phonon_bands_in_r²SCAN": "535 cm⁻¹, from the force constants of a perfect cell of 120 sites. Those lack the long-range field of the longest longitudinal optical waves, which may lie higher, or in a gap. Without that field a gap among the optical bands can also close, and a mode in it then isn't listed.", "local_modes": [{"r²SCAN_wavenumber_cm⁻¹": 3387, "degeneracy": 1, "lies": "533% above the host's phonon bands", "motion": "It mainly stretches O#2–H#1.", "shares_of_its_kinetic_energy": {"H#1": 0.94, "O#2": 0.06}, "moves_for_a_longest_of_1": {"H#1": "0.01 -0.65 -0.76", "O#2": "0.00 0.04 0.05"}, "changes_of_bonds_with_those_moves": {"H#1–O#2": 1.06}, "direction_of_H#1's_move": "41° from the c axis", "isotopes_in_r²SCAN": [{"change": "D in place of H at H#1", "wavenumber_cm⁻¹": 2468, "shift_cm⁻¹": -919.0, "ratio_of_H's_to_D's": 1.372}, {"change": "¹⁸O in place of ¹⁶O at O#2", "wavenumber_cm⁻¹": 3375, "shift_cm⁻¹": -11.5}], "anharmonic_in_r²SCAN": {"fundamental_cm⁻¹": 3128, "change_from_the_harmonic_%": -7.6, "first_overtone_cm⁻¹": 5966, "fundamental_with_D_cm⁻¹": 2333, "ratio_of_H's_to_D's": 1.341, "change_in_O#2–H#1_in_Å_and_energy_in_eV": ["-0.261 2.913", "-0.130 0.484", "0.000 0.000", "0.130 0.243", "0.261 0.699", "0.391 1.132", "0.522 1.451"], "notes": ["Of the terms that are left out, the neighbours' giving way to its mean pull would by itself lower it by roughly 1%."]}, "by_method_cm⁻¹": {"r²SCAN": 3387, "HSE06": 3489, "PBEsol": 3224, "RPBE": 3331}, "methods'_range_as_%_of_their_mean": 7.9}, {"r²SCAN_wavenumber_cm⁻¹": 1030, "degeneracy": 1, "lies": "93% above the host's phonon bands", "motion": "H#1 moves across its bond to O#2: a bend, or wag.", "shares_of_its_kinetic_energy": {"H#1": 0.99}, "moves_for_a_longest_of_1": {"H#1": "-1.00 0.02 -0.02"}, "direction_of_H#1's_move": "89° from the c axis", "isotopes_in_r²SCAN": [{"change": "D in place of H at H#1", "wavenumber_cm⁻¹": 734, "shift_cm⁻¹": -296.4, "ratio_of_H's_to_D's": 1.404}], "by_method_cm⁻¹": {"r²SCAN": 1030, "HSE06": 1034, "PBEsol": 985, "RPBE": 1000}, "methods'_range_as_%_of_their_mean": 4.8}, {"r²SCAN_wavenumber_cm⁻¹": 785, "degeneracy": 1, "lies": "47% above the host's phonon bands", "motion": "H#1 moves across its bond to O#2: a bend, or wag.", "shares_of_its_kinetic_energy": {"H#1": 0.95, "O#2": 0.03}, "moves_for_a_longest_of_1": {"H#1": "0.03 0.75 -0.66"}, "direction_of_H#1's_move": "49° from the c axis", "isotopes_in_r²SCAN": [{"change": "D in place of H at H#1", "wavenumber_cm⁻¹": 577, "shift_cm⁻¹": -208.1, "ratio_of_H's_to_D's": 1.361}, {"change": "¹⁸O in place of ¹⁶O at O#2", "wavenumber_cm⁻¹": 783, "shift_cm⁻¹": -1.4}], "by_method_cm⁻¹": {"r²SCAN": 785, "HSE06": 797, "PBEsol": 769, "RPBE": 752}, "methods'_range_as_%_of_their_mean": 5.7}], "light_atoms_in_r²SCAN": [{"atom": "H#1", "neighbours_Å": {"O#2": 0.982}, "principal_axes": [{"axis": "-0.01 0.65 0.76", "force_constant_eV/Å²": 39.9, "own_wavenumber_cm⁻¹": 3283, "quartiles_cm⁻¹": [3390, 3390, 3390]}, {"axis": "1.00 -0.02 0.03", "force_constant_eV/Å²": 3.89, "own_wavenumber_cm⁻¹": 1025, "quartiles_cm⁻¹": [1030, 1030, 1030]}, {"axis": "-0.03 -0.76 0.65", "force_constant_eV/Å²": 2.19, "own_wavenumber_cm⁻¹": 768, "quartiles_cm⁻¹": [780, 780, 780]}], "harmonic_zero_point_energy_saved_by_D_meV": 90}], "bonds_by_method_Å": {"H#1–O#2": {"r²SCAN": 0.982, "HSE06": 0.977, "PBEsol": 0.998, "RPBE": 0.988}}, "host_crystal": {"primitive_cell_Å": ["3.8079 0.0000 0.0000", "0.0000 3.8079 0.0000", "0.0000 0.0000 4.9387"], "supercell_matrices": {"72 sites": [[-1, 1, -2], [3, 0, 0], [-1, -3, 0]]}}, "run_times": ["r²SCAN relaxation, force constants and local modes, in VASP, in the small cell (73 atoms): 4,189 s on 16 vCPUs (Intel Xeon).", "HSE06 relaxation and displacements, in VASP, in the small cell (73 atoms): 5,270 s on 32 vCPUs (AMD EPYC).", "PBEsol relaxation and displacements, in VASP, in the small cell (73 atoms): 1,867 s on 16 vCPUs (AMD EPYC).", "RPBE relaxation and displacements, in VASP, in the small cell (73 atoms): 1,322 s on 16 vCPUs (AMD EPYC).", "r²SCAN single point at another spin, in VASP, in the small cell (73 atoms): 392 s on 16 vCPUs (AMD EPYC)."]}